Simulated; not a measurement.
{"formula": "Fr3KCl4", "space_group": "Cmmm", "property": "orbital make-up of the electronic states", "method": {"name": "r²SCAN+rVV10, with Löwdin's projections of the states", "program": "our DFT code", "known_error": "In our tests on 61 crystals, our DFT code and VASP agreed within 0.05 eV on a centre and 1 point on a share nine times in ten, but another choice of orbitals often changes a share by 10 to 60% of itself, and typically moves a centre by 0.1 eV, or by 0.3 for an early metal's d and 0.7 for a metal's p."}, "notes": ["Our DFT code projects the states on free atoms' orbitals, made orthogonal by Löwdin's method, and our own script averages over energy, so counts and shares are approximate.", "A shell's centre is the mean energy of the middle 80% of its filled states, over all its element's atoms, and its marks are the means around their 10% and 90% points. Its count includes its share of the bonds, so a formally empty shell has one too.", "Energies are from the valence-band top, and states are counted down to −17 eV. A shell may have gaps between its marks, so its centre is a mean and needn't be a level. Weight in a distant band can pull a mark far out, and the centre too.", "The shares of the highest filled and the lowest empty state are means over any states that are degenerate with them. Those within 0.3 eV can differ, since a flatter band nearby can outweigh that state.", "The values leave out spin–orbit coupling.", "The remaining notes are on the crystal's structure and ground state.", "Nearly all the compounds of Fr from which the hull is built are copies of like elements' compounds, so a missing competing phase is likelier than usual.", "The gap of a halide in r²SCAN+rVV10 is typically 25 to 35% too narrow, by our tests.", "With spin–orbit coupling a gap in r²SCAN+rVV10 is usually too narrow, so it needn't be nearer the real one than the gap without."], "caution": "Some of these results are doubtful; see the notes after them.", "values": {"filled_shells": {"K 3p": {"electrons_per_atom": 6.0, "centre_eV": -11.43, "lower_mark_eV": -11.5, "upper_mark_eV": -11.4}, "Cl 3p": {"electrons_per_atom": 5.8, "centre_eV": -0.55, "lower_mark_eV": -1.0, "upper_mark_eV": -0.2}}, "shares_within_0.3_eV_of_the_valence_band_top_percent": {"Cl 3p": 91, "the rest": 9}, "shares_within_0.3_eV_of_the_conduction_band_bottom_percent": {"Cl 3p": 2, "the rest": 98}, "shares_of_the_highest_filled_state_percent": {"Cl 3p": 89, "the rest": 11}, "shares_of_the_lowest_empty_state_percent": {"Cl 3p": 1, "the rest": 99}}, "structure": {"cell": {"a": 9.797, "b": 13.759, "c": 4.837}, "sites": [["Fr", "2a", 0, 0, 0], ["Fr", "4f", 0.25, 0.25, 0.5], ["K", "2b", 0.5, 0, 0], ["Cl", "4h", 0.2724, 0, 0.5], ["Cl", "4i", 0, 0.264, 0]], "relaxed_in": "r²SCAN+rVV10", "starting_structure": "a guess, made by putting other elements into another crystal's structure, with its cell estimated from like compounds, by learned potentials and a fit to DFT's volumes"}, "ground_state": {"method": "r²SCAN+rVV10", "program": "our DFT code", "energy_above_hull_meV_per_atom": 60, "magnetic_order": "none"}, "notes_on_the_results": {"notes": ["The highest energy at which K 3p holds most of the states is −11.39 eV, and the next band begins 5.65 eV above that.", "The rest of the states lies in shells that aren't named, such as most elements' outer s, or in no orbital, as between the atoms. At the conduction-band bottom it is so large that the named shells are a poor description. Most metals' empty p shells aren't projected on, so their neighbours' counts and shares take in part of that weight."]}, "run_times": {"this_property": ["Our DFT code, r²SCAN+rVV10 single point with density of states (8 atoms, 80 k-points, 588-point k-mesh for the density of states): 40 s on 16 vCPUs (Intel Xeon)."]}}